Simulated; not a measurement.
{"property": "how strain changes a point defect's energies", "host": "rhombohedral LaAlO3", "formula": "LaAlO3", "defect": "Hf on a site of Al paired with a vacancy of Al", "symbol": "Hf_Al–v_Al", "method": "Plane-wave PAW DFT, in a supercell of 160 sites with one k-point away from Γ, Gaussian smearing of 0.01 eV and no symmetry, at 0 K and without vibrations, dispersion or spin–orbit coupling. Each charge starts from its own lowest site, structure and spin, which a search of many sites, rebonded shapes and random moves had found in r²SCAN and HSE06, without strain and with an older build. HSE06 relaxed the atoms to 0.005 eV/Å without strain, and to 0.01 at each strain of the series. DD-r²SCAN and r²SCAN each moved the atoms again, without strain. Each method has its own lattice and elastic constants, and its cutoff's middle is 510 eV in HSE06, 570 eV in DD-r²SCAN and 570 eV in r²SCAN. DD-r²SCAN is a dielectric-dependent global hybrid on r²SCAN, whose 22.6% of exact exchange is the inverse of r²SCAN's optical permittivity. Each relaxed cell was searched for lower electronic states. A strained one starts from the unstrained structure and magnetic order, so another form may come lower under strain. Dipoles come from the stress less the perfect supercell's, averaged over the defect's own symmetry. Charged formation energies have Kumagai and Oba's correction, with r²SCAN's static permittivity and its slope in the strain. Their dipoles take the band edge's own slope, in place of the program's estimated offset.", "known_error": "Against measurements, and as a share of their mean size, HSE06 missed the volumes of 12 dopants in Si, Ge, GaAs and diamond by 20% on average, the pressure shifts of 16 levels in Si, Ge, GaAs and InP by 19%, and the traceless dipoles of 6 defects in Si and diamond by 26%, with every clear sign right. Most of those levels' shifts are largely the band's own. No other host was checked, and so no oxide or nitride.", "definitions": "Strain and stress are positive in tension. The conventional cell's a lies along x and its b in the plane of x and y, and tensors are listed as xx, yy, zz, yz, xz and xy. The elastic dipole is minus the formation energy's slope in the strain, with the atoms' chemical potentials fixed. The relaxation volume is that energy's slope in the pressure, where 1 Å³ is 6.24 meV/GPa. It's the crystal's change of volume at a fixed number of sites. An atom's listed neighbours are only its nearest, and may leave out bonds that are over about a tenth longer. So these volumes and the series leave out the new site that a vacancy's atom may take elsewhere, which its formation volume and enthalpy would include. A charged defect's values depend on where its electrons go, and have the Fermi level tied to the valence band's top unless they name the conduction band. Where a strain splits either edge, dipoles and slopes take its mean, while the series takes the highest valence state and the lowest conduction one. Under biaxial strain the crystal is a film on the named plane with a free face, and under uniaxial stress a bar along the named direction with free sides, both by linear elasticity. Slopes are for the printed orientation under each equivalent plane or direction. The series takes at each sign the one that lowers the energy most, as if the defect could turn. The values hold only for the printed form and its copies under the host's symmetry. Any form on an unlike site or along an unlike bond wasn't strained, though it can lie close in energy and have slopes of the other sign.", "notes": ["This host's stress is far from linear in a strain of 1%, so its elastic constants, and the volumes and slopes that rest on them, are rough.", "By the search it can also take the charge +1 and +2, at which it wasn't strained.", "At a biaxial strain of -2% in HSE06, the charge -2 may have changed its form, as an atom moved 0.19 Å and its energy is 227 meV higher than the stresses account for.", "The series has no value for the charge -2 at a biaxial strain of -1%, since the whole supercell distorted, so the strained host may not be stable around it."], "host_crystal": {"space_group": "R-3c", "a_b_c_Å": {"HSE06": [5.359, 5.359, 13.07], "DD-r²SCAN": [5.341, 5.341, 13.046], "r²SCAN": [5.369, 5.369, 13.111]}, "volume_per_atom_Å3": {"HSE06": 10.83, "DD-r²SCAN": 10.74, "r²SCAN": 10.91}, "bulk_modulus_GPa": {"HSE06": 200, "DD-r²SCAN": 211, "r²SCAN": 200}, "elastic_constants_in_HSE06_GPa": {"C11": 333, "C12": 166, "C13": 95, "C14": 47, "C24": -47, "C33": 425, "C44": 115, "C56": 47, "C66": 83}, "band_gap_eV": {"HSE06": 5.46, "DD-r²SCAN": 6.22, "r²SCAN": 4.39}, "gap_under_pressure_meV_per_GPa": {"HSE06": -9.1, "DD-r²SCAN": -8.3, "r²SCAN": -5.9}, "dipole_to_add_per_unit_charge_for_the_conduction_band_in_HSE06_eV": [-3.9, -3.9, 2.6, 0.0, 0.0, 0.0]}, "states": [{"charge": -2, "net_spin_μB": 0, "structure_in_HSE06": {"point_group_within_0.1_Å": "1", "in_words": "One Hf has 6 O at 1.95 to 2.03 Å, and lies on a site of Al, which in the perfect crystal has 6 neighbours at a mean 1.90 Å. A site of Al, which in the perfect crystal has 6 neighbours at a mean 1.90 Å, is empty, with 6 O at 1.90 to 2.07 Å from its middle.", "nearest_atoms_Å": ["Hf -1.34 -0.78 1.10", "O -0.15 0.29 -0.03", "O -1.62 0.83 2.29", "O -1.05 -2.39 -0.09", "O 0.25 -1.35 2.20", "O -2.61 -1.87 2.25", "O -2.93 -0.20 -0.03", "O 2.90 1.44 -2.26", "O 1.16 -0.93 -2.23", "O 2.69 -0.21 0.11", "O 1.55 2.50 0.04", "O 0.01 1.78 -2.32"]}, "Bader_charges_and_volumes_in_HSE06": "Hf +2.63 e and 8.9 Å³; the perfect host's Al +2.59 e and 3.1 Å³; the perfect host's La +2.19 e and 16.3 Å³; the perfect host's O -1.59 e and 11.6 Å³", "elastic_dipole_eV": {"HSE06": [30.2, 31.3, 28.8, -0.2, 0.0, -0.6], "DD-r²SCAN": [31.1, 32.2, 29.6, -0.2, 0.1, -0.6], "r²SCAN": [29.0, 30.4, 27.8, 0.0, 0.2, -0.8]}, "relaxation_volume_Å3": {"HSE06": 24.1, "DD-r²SCAN": 23.5, "r²SCAN": 23.2}, "relaxation_volume_with_the_Fermi_level_at_the_conduction_band_Å3": {"HSE06": 27.0, "DD-r²SCAN": 26.2, "r²SCAN": 25.1}, "slopes_of_the_formation_energy": {"meV_per_%_of_biaxial_strain": {"(0 0 1)": {"HSE06": -486, "DD-r²SCAN": -504, "r²SCAN": -470}}, "meV_per_%_of_strain_under_uniaxial_stress": {"[1 0 0]": {"HSE06": -99, "DD-r²SCAN": -111, "r²SCAN": -95}, "[1 1 0]": {"HSE06": -102, "DD-r²SCAN": -113, "r²SCAN": -99}, "[0 1 0]": {"HSE06": -120, "DD-r²SCAN": -131, "r²SCAN": -123}}}}], "agreement_of_the_methods": "Each of the defect's volumes and slopes has 3 methods. Of the 6 that aren't close to zero, they agree on every sign, and their range is a median 8% of the largest size.", "series_in_HSE06": {"hydrostatic_pressure": {"volume_change_%": [-1.5, 0.0, 1.5], "pressure_GPa": [3.1, 0.0, -2.89], "band_gap_eV": [5.426, 5.456, 5.486], "charge_-2": {"change_in_formation_energy_meV": [450, 0, -449], "mean_distance_from_Hf_to_its_6_nearest_O_Å": [2.004, 2.012, 2.021], "mean_distance_from_an_empty_site_of_Al_to_its_neighbours_Å": [2.015, 2.037, 2.059]}}, "biaxial_strain_on_(0 0 1)": {"strain_%": [-2.0, -1.0, 0.0, 1.0, 2.0], "stress_GPa": [-9.81, -4.72, 0.0, 4.4, 8.5], "volume_change_per_unit_strain": 1.55, "band_gap_eV": [5.244, 5.36, 5.456, 5.516, 5.526], "rise_of_the_valence_top_beyond_its_mean_slope_meV": [13, 3, 0, 23, 87], "charge_-2": {"change_in_formation_energy_meV": [805, null, 0, -546, -1200], "mean_distance_from_Hf_to_its_6_nearest_O_Å": [1.996, null, 2.012, 2.022, 2.032], "mean_distance_from_an_empty_site_of_Al_to_its_neighbours_Å": [1.992, null, 2.037, 2.064, 2.094]}}, "uniaxial_stress_along_[1 0 0]_unless_another_is_named": {"strain_%": [-1.0, 0.0, 1.0], "stress_GPa": [-2.82, 0.0, 3.0], "volume_change_per_unit_strain": 0.34, "band_gap_eV": [4.99, 5.456, 5.163], "rise_of_the_valence_top_beyond_its_mean_slope_meV": [78, 0, 32], "charge_-2": {"direction": ["[1 0 0]", null, "[0 1 0]"], "change_in_formation_energy_meV": [-56, 0, -181], "mean_distance_from_Hf_to_its_6_nearest_O_Å": [2.01, 2.012, 2.015], "mean_distance_from_an_empty_site_of_Al_to_its_neighbours_Å": [2.034, 2.037, 2.046]}}}, "run_times": ["HSE06 relaxation and search for lower states of the perfect supercell, in the DFT code (160 atoms): 37 s on one H200.", "HSE06 relaxation and search for lower states, in the DFT code (159 atoms): 33 s on one H100.", "HSE06 relaxations and searches for lower states under strain of the perfect supercell, in the DFT code, 4 runs (160 atoms): 52 to 96 s each on one H200.", "HSE06 relaxations and searches for lower states under strain, in the DFT code (159 atoms): 222 s on one H100.", "DD-r²SCAN relaxation and search for lower states of the perfect supercell, in the DFT code (160 atoms): 49 s on one H200.", "DD-r²SCAN relaxation and search for lower states, in the DFT code (159 atoms): 55 s on one H100.", "r²SCAN relaxation and search for lower states of the perfect supercell, in the DFT code (160 atoms): 339 s on 8 vCPUs (AMD EPYC).", "r²SCAN relaxation and search for lower states, in the DFT code (159 atoms): 325 s on 8 vCPUs (AMD EPYC 9755)."]}